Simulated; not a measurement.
{"property": "how strain changes a point defect's energies", "host": "4H-SiC", "formula": "SiC", "defect": "B on a site of Si paired with an interstitial O", "symbol": "B_Si–O_i", "method": "Plane-wave PAW DFT, in a supercell of 400 sites with one k-point at Γ, Gaussian smearing of 0.01 eV and no symmetry, at 0 K and without vibrations, dispersion or spin–orbit coupling. Each charge starts from its own lowest site, structure and spin, which a search of many sites, rebonded shapes and random moves had found in r²SCAN and HSE06, without strain and with an older build. HSE06 relaxed the atoms to 0.005 eV/Å without strain, and to 0.01 at each strain of the series. DD-r²SCAN and r²SCAN each moved the atoms again, without strain. Each method has its own lattice and elastic constants, and its cutoff's middle is 510 eV in HSE06, 570 eV in DD-r²SCAN and 570 eV in r²SCAN. DD-r²SCAN is a dielectric-dependent global hybrid on r²SCAN, whose 15.1% of exact exchange is the inverse of r²SCAN's optical permittivity. G₀W₀ gives only the slope of the host's gap, on r²SCAN's orbitals and lattice and among 6×6×2 k-points. Each relaxed cell was searched for lower electronic states, with an open shell's net spin held. A strained one starts from the unstrained structure and magnetic order, so another form may come lower under strain. Dipoles come from the stress less the perfect supercell's, averaged over the defect's own symmetry. Charged formation energies have Kumagai and Oba's correction, with r²SCAN's static permittivity and its slope in the strain. Their dipoles take the band edge's own slope, in place of the program's estimated offset.", "known_error": "Against measurements, and as a share of their mean size, HSE06 missed the volumes of 12 dopants in Si, Ge, GaAs and diamond by 20% on average, the pressure shifts of 16 levels in Si, Ge, GaAs and InP by 19%, and the traceless dipoles of 6 defects in Si and diamond by 26%, with every clear sign right. Most of those levels' shifts are largely the band's own. No other host was checked, and so no oxide or nitride.", "definitions": "Strain and stress are positive in tension. The conventional cell's a lies along x and its b in the plane of x and y, and tensors are listed as xx, yy, zz, yz, xz and xy. The elastic dipole is minus the formation energy's slope in the strain, with the atoms' chemical potentials fixed. The relaxation volume is that energy's slope in the pressure, where 1 Å³ is 6.24 meV/GPa. It's the crystal's change of volume at a fixed number of sites. An atom's listed neighbours are only its nearest, and may leave out bonds that are over about a tenth longer. A charged defect's values depend on where its electrons go, and have the Fermi level tied to the valence band's top unless they name the conduction band. Where a strain splits either edge, dipoles and slopes take its mean, while the series takes the highest valence state and the lowest conduction one. Under biaxial strain the crystal is a film on the named plane with a free face, and under uniaxial stress a bar along the named direction with free sides, both by linear elasticity. Slopes are for the printed orientation under each equivalent plane or direction. The series takes at each sign the one that lowers the energy most, as if the defect could turn. Each charge is oriented and turned by itself, so the difference of two charges' printed slopes needn't be a level's. The values hold only for the printed form and its copies under the host's symmetry. Any form on an unlike site or along an unlike bond (basal instead of along c, or the reverse) wasn't strained, though it can lie close in energy and have slopes of the other sign.", "notes": ["By the search it can also take the charge +1, at which it wasn't strained."], "host_crystal": {"space_group": "P6_3mc", "a_b_c_Å": {"HSE06": [3.073, 3.073, 10.056], "DD-r²SCAN": [3.069, 3.069, 10.048], "r²SCAN": [3.078, 3.078, 10.077]}, "volume_per_atom_Å3": {"HSE06": 10.28, "DD-r²SCAN": 10.25, "r²SCAN": 10.33}, "bulk_modulus_GPa": {"HSE06": 232, "DD-r²SCAN": 235, "r²SCAN": 227}, "elastic_constants_in_HSE06_GPa": {"C11": 528, "C12": 115, "C13": 57, "C33": 577, "C44": 171, "C66": 207}, "band_gap_eV": {"HSE06": 3.15, "DD-r²SCAN": 3.51, "r²SCAN": 2.61}, "gap_under_pressure_meV_per_GPa": {"HSE06": 2.3, "DD-r²SCAN": 3.0, "r²SCAN": 2.3, "G₀W₀": 4.4}, "dipole_to_add_per_unit_charge_for_the_conduction_band_in_HSE06_eV": [-2.6, -2.6, 6.8, 0.0, 0.0, 0.0]}, "states": [{"charge": 0, "net_spin_μB": 1, "structure_in_HSE06": {"point_group_within_0.04_Å": "m", "in_words": "One O lies between the sites, with 1 B at 1.37 Å and 1 C at 1.43 Å. One B has 1 O at 1.37 Å and 2 C at 1.59 Å, and lies 0.51 Å from a site of Si, which in the perfect crystal has 4 neighbours at a mean 1.89 Å. The host's other largest moves are C by 0.35 Å. The largest moments, in μB, are 0.53 on C.", "nearest_atoms_Å": ["O -0.56 -0.33 0.23", "B 0.56 0.33 -0.23", "C -1.56 -0.89 -0.61", "C 1.76 -0.65 -0.56", "C 0.32 1.86 -0.56", "C 0.26 0.16 2.32"]}, "Bader_charges_and_volumes_in_HSE06": "O -1.41 e and 10.0 Å³; B +2.10 e and 2.4 Å³; the perfect host's C -2.87 e and 16.3 Å³; the perfect host's Si +2.87 e and 4.3 Å³", "elastic_dipole_eV": {"HSE06": [13.4, 2.3, 8.4, 1.1, 1.8, 9.7], "DD-r²SCAN": [13.7, 2.2, 9.2, 1.0, 1.8, 9.9], "r²SCAN": [13.4, 2.1, 8.8, 1.0, 1.7, 9.8]}, "relaxation_volume_Å3": {"HSE06": 5.5, "DD-r²SCAN": 5.7, "r²SCAN": 5.7}, "slopes_of_the_formation_energy": {"meV_per_%_of_biaxial_strain": {"(0 0 1)": {"HSE06": -140, "DD-r²SCAN": -142, "r²SCAN": -140}}, "meV_per_%_of_strain_under_uniaxial_stress": {"[1 0 0], [1 1 0]": {"HSE06": -123, "DD-r²SCAN": -125, "r²SCAN": -124}, "[0 1 0]": {"HSE06": 79, "DD-r²SCAN": 81, "r²SCAN": 80}}}}, {"charge": -1, "net_spin_μB": 0, "structure_in_HSE06": {"point_group_within_0.1_Å": "m", "in_words": "One B has 1 O at 1.43 Å and 3 C at 1.72 to 1.74 Å, and lies 0.39 Å from a site of Si, which in the perfect crystal has 4 neighbours at a mean 1.89 Å. One O lies between the sites, with 1 C at 1.40 Å and 1 B at 1.43 Å. The host's other largest moves are C by 0.37 Å.", "nearest_atoms_Å": ["B -0.62 -0.36 -0.01", "O 0.62 0.36 0.01", "C 1.51 0.87 -0.94", "C -1.83 0.60 -0.75", "C -0.39 -1.89 -0.75", "C -0.53 -0.31 1.73"]}, "Bader_charges_and_volumes_in_HSE06": "B +1.93 e and 2.6 Å³; O -1.43 e and 9.5 Å³", "elastic_dipole_eV": {"HSE06": [11.8, 1.1, 0.4, -4.7, -8.2, 9.2], "DD-r²SCAN": [12.3, 1.4, 0.7, -4.8, -8.3, 9.5], "r²SCAN": [12.0, 1.2, 0.8, -4.7, -8.1, 9.4]}, "relaxation_volume_Å3": {"HSE06": 3.1, "DD-r²SCAN": 3.3, "r²SCAN": 3.3}, "relaxation_volume_with_the_Fermi_level_at_the_conduction_band_Å3": {"HSE06": 2.7, "DD-r²SCAN": 2.8, "r²SCAN": 2.9}, "slopes_of_the_formation_energy": {"meV_per_%_of_biaxial_strain": {"(0 0 1)": {"HSE06": -129, "DD-r²SCAN": -135, "r²SCAN": -130}}, "meV_per_%_of_strain_under_uniaxial_stress": {"[1 0 0], [1 1 0]": {"HSE06": -115, "DD-r²SCAN": -120, "r²SCAN": -117}, "[0 1 0]": {"HSE06": 78, "DD-r²SCAN": 77, "r²SCAN": 77}}}}], "levels": [{"transition": "(0/-1)", "above_the_valence_band_eV": {"HSE06": 0.99, "DD-r²SCAN": 1.27, "r²SCAN": 0.75}, "growth_of_its_distance_from_the_valence_band_meV_per_GPa": {"HSE06": -15, "DD-r²SCAN": -15, "r²SCAN": -15}, "growth_of_its_distance_from_the_conduction_band_meV_per_GPa": {"HSE06": 18, "DD-r²SCAN": 18, "r²SCAN": 18}}], "agreement_of_the_methods": "Each of the defect's volumes and slopes has 3 methods. Of the 11 that aren't close to zero, they agree on every sign, and their range is a median 3% of the largest size. They agree on the order of the charges' volumes.", "series_in_HSE06": {"hydrostatic_pressure": {"volume_change_%": [-1.5, 0.0, 1.5], "pressure_GPa": [3.6, 0.0, -3.38], "band_gap_eV": [3.153, 3.146, 3.138], "charge_0": {"change_in_formation_energy_meV": [120, 0, -121], "mean_distance_from_O_to_its_1_nearest_B_Å": [1.372, 1.372, 1.372], "mean_distance_from_B_to_its_1_nearest_O_Å": [1.372, 1.372, 1.372]}, "charge_-1": {"change_in_formation_energy_meV": [66, 0, -66], "mean_distance_from_B_to_its_1_nearest_O_Å": [1.427, 1.428, 1.429], "mean_distance_from_O_to_its_1_nearest_C_Å": [1.398, 1.4, 1.402]}, "(0/-1)_above_the_valence_band_eV": [0.935, 0.99, 1.044]}, "biaxial_strain_on_(0 0 1)": {"strain_%": [-2.0, -1.0, 0.0, 1.0, 2.0], "stress_GPa": [-13.7, -6.58, 0.0, 6.06, 11.62], "volume_change_per_unit_strain": 1.8, "band_gap_eV": [2.986, 3.073, 3.146, 3.145, 3.042], "rise_of_the_valence_top_beyond_its_mean_slope_meV": [13, 3, 0, 64, 161], "charge_0": {"change_in_formation_energy_meV": [273, 139, 0, -141, -282], "mean_distance_from_O_to_its_1_nearest_B_Å": [1.369, 1.371, 1.372, 1.373, 1.374], "mean_distance_from_B_to_its_1_nearest_O_Å": [1.369, 1.371, 1.372, 1.373, 1.374]}, "charge_-1": {"change_in_formation_energy_meV": [233, 123, 0, -194, -424], "mean_distance_from_B_to_its_1_nearest_O_Å": [1.414, 1.421, 1.428, 1.436, 1.443], "mean_distance_from_O_to_its_1_nearest_C_Å": [1.398, 1.399, 1.4, 1.402, 1.403]}, "(0/-1)_above_the_valence_band_eV": [0.95, 0.974, 0.99, 0.937, 0.848]}, "uniaxial_stress_along_[1 0 0]_unless_another_is_named": {"strain_%": [-1.0, 0.0, 1.0], "stress_GPa": [-5.12, 0.0, 4.87], "volume_change_per_unit_strain": 0.71, "band_gap_eV": [3.04, 3.146, 3.069], "rise_of_the_valence_top_beyond_its_mean_slope_meV": [55, 0, 50], "charge_0": {"direction": ["[0 1 0]", null, "[1 0 0]"], "change_in_formation_energy_meV": [-81, 0, -129], "mean_distance_from_O_to_its_1_nearest_B_Å": [1.373, 1.372, 1.373], "mean_distance_from_B_to_its_1_nearest_O_Å": [1.373, 1.372, 1.373]}, "charge_-1": {"direction": ["[0 1 0]", null, "[1 0 0]"], "change_in_formation_energy_meV": [-135, 0, -165], "mean_distance_from_B_to_its_1_nearest_O_Å": [1.429, 1.428, 1.433], "mean_distance_from_O_to_its_1_nearest_C_Å": [1.4, 1.4, 1.401]}, "(0/-1)_above_the_valence_band_eV": [0.935, 0.99, 0.953]}}, "run_times": ["HSE06 relaxation and search for lower states of the perfect supercell, in the DFT code (400 atoms): 40 s on one H200.", "HSE06 relaxation and search for lower states, in the DFT code, 2 runs (401 atoms): 48 to 57 s each on one H200.", "HSE06 relaxations and searches for lower states under strain of the perfect supercell, in the DFT code, 2 runs (400 atoms): 72 to 77 s each on one H200.", "HSE06 relaxations and searches for lower states under strain of the perfect supercell, in the DFT code, 2 runs (400 atoms): 73 to 140 s each on one H100.", "HSE06 relaxations and searches for lower states under strain, in the DFT code, 2 runs (401 atoms): 262 to 276 s each on one H200.", "DD-r²SCAN relaxation and search for lower states of the perfect supercell, in the DFT code (400 atoms): 55 s on one H200.", "DD-r²SCAN relaxation and search for lower states, in the DFT code, 2 runs (401 atoms): 57 to 60 s each on one H200.", "r²SCAN relaxation and search for lower states of the perfect supercell, in the DFT code (400 atoms): 135 s on 16 vCPUs (AMD EPYC).", "r²SCAN relaxation and search for lower states, in the DFT code, 2 runs (401 atoms): 147 to 215 s each on 16 vCPUs (AMD EPYC, Intel Xeon)."]}